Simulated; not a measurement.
{"formula": "Gd2Ti4O11", "space_group": "C2/c", "property": "magnetic ground state among collinear orders", "method": {"name": "r²SCAN", "program": "dft", "known_error": "On compounds whose moments are Gd's in our tests, it told rightly whether a magnet has a net moment or is an antiferromagnet in 74 of 88, and gave a net moment to 14 of the 68 antiferromagnets."}, "notes": ["The moments are spins alone, and a site's is that within a sphere whose radius is about 0.4 of its atom's shortest bond.", "In a wide-gap oxide of Ti, V, Nb, Ta, Mo or W, the gap in r²SCAN is typically 0 to 15% below the measured edge of absorption, by our tests."], "caution": "Some of these results are doubtful; see the notes after them.", "values": {"magnetic_order": "antiferromagnetic", "kind_of_order_is_decided_in_this_method": false, "net_moment_μB_per_formula_unit": 0.0, "site_moments_μB": {"Gd": [6.86, -6.86]}, "list_of_orders": [{"order": "spins opposed in all of the Gd–Gd pairs at 3.97 Å, none at 4.06 Å, half at 4.50 Å and 5/6 at 5.06 Å", "energy_meV_per_magnetic_atom": -0.2}, {"order": "spins opposed in all of the Gd–Gd pairs at 3.97 Å, all at 4.06 Å, none at 4.50 Å and none at 5.06 Å", "energy_meV_per_magnetic_atom": -0.2}, {"order": "spins opposed in all of the Gd–Gd pairs at 3.97 Å, all at 4.06 Å, all at 4.50 Å and none at 5.06 Å", "energy_meV_per_magnetic_atom": -0.2}, {"order": "the ground state's order (spins opposed in all of the Gd–Gd pairs at 3.97 Å, all at 4.06 Å, all at 4.50 Å and 1/3 at 5.06 Å)", "energy_meV_per_magnetic_atom": -0.1}, {"order": "parallel spins", "energy_meV_per_magnetic_atom": 0}]}, "structure": {"cell": {"a": 13.386, "b": 5.061, "c": 12.59, "beta": 108.87}, "sites": [["Gd", "8f", 0.1976, 0.0072, 0.094], ["Ti", "8f", 0.0305, 0.4478, 0.9026], ["Ti", "8f", 0.1123, 0.0589, 0.3096], ["O", "4e", 0, 0.3474, 0.25], ["O", "8f", 0.0461, 0.1393, 0.667], ["O", "8f", 0.0689, 0.3473, 0.0564], ["O", "8f", 0.14, 0.2745, 0.4416], ["O", "8f", 0.1607, 0.2327, 0.9024], ["O", "8f", 0.2213, 0.1762, 0.2758]], "relaxed_in": "r²SCAN", "starting_structure": "a guess, made by putting other elements into another crystal's structure, and relaxing or resizing it with learned potentials"}, "ground_state": {"method": "r²SCAN", "program": "dft", "energy_above_hull_meV_per_atom": 0}, "notes_on_the_results": {"notes": ["By their coarse meshes of k-points, the list's energies can be several meV off.", "The lowest orders that were compared lie within 1 meV per magnetic atom of each other, so in this method the crystal would order only below about 10 K, if at all, unless other pairs of spins couple more strongly.", "The magnetic order is undecided, since the lowest states are too close to rank with confidence. One of them has a net moment of 7.0 μB per formula unit, and the values are for another. Spins are opposed in all of the Gd–Gd pairs at 3.97 Å and in all at 4.06 Å. The spins form alternating (001) layers, 2.2 to 3.7 Å apart. The pairs that O bridges at over 140° are Gd–O–Gd at 4.50 Å (145°), all opposed.", "This is the lowest state found from 11 collinear starts. The list's distances and energies, per Gd, are from rougher runs with fewer k-points, on the structure relaxed from parallel spins. With the full k-points, and relaxed only where that promised a gain, this state lies 0.1 meV per Gd below parallel spins. Relaxing this order promised next to no gain, so its structure is the one to which the parallel start relaxed. The list leaves out further states, from −0.1 up."]}}